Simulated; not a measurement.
{"property": "cleavage", "host": "LiNbO3", "host_structure": "LiNbO3-type", "plane": "(0 0 0 1)", "series": ["The cleavage of LiNbO3-type LiNbO3", "The cleavage of LiNbO3-type crystals on (0 0 0 1)"], "definition": "The work of separation is the energy to part the crystal at a cut, per unit area, and so is the sum of the two new faces' energies. The rigid one moves the two sides apart with no atom relaxed, and the traction is its slope with the opening. The cut is the one with the lowest relaxed work that was found in the plane's own cell, and the lowest work also counts any wider cell that was searched. Griffith's toughness is the stress intensity at which a sharp mode-I crack on this plane releases the lowest work, by anisotropic elasticity in plane strain. It is given as a range over the directions of the crack's front. It leaves out lattice trapping and plastic flow, so a ductile metal's real toughness is far higher. The z axis is the plane's normal, so a slab's upper face is (0 0 0 1).", "method": "r²SCAN in VASP 6.6.1 (a patched build), on 40 atoms that are 18.5 Å thick, in a cell of 5.14 × 5.14 Å at 60°, with about 12.5 Å of vacuum once they're apart. The learned potential PET-MAD ranked 16 cuts of the plane's own cell, and searched the lowest for other forms, in 200 relaxations from shakes and bursts of heat. It searched 3 doubled cells likewise, for reconstructions and stepped cuts, in 4314 more. r²SCAN then relaxed the starts that are listed, and every value and structure here is DFT's. No atom was added or removed, and a reconstruction of a longer period would be missed. Forms in which N or O pairs as in a molecule were left out, where there was any other. Proposed forms in which a layer peels off were left out, since in a metastable crystal they begin another phase. So were clean faces on which the search's heat or hard shakes had put an atom on another element's site, or sunk one metal below another, which takes diffusion. The slab's middle, with 13 of its atoms, was held as in the crystal. The rest was relaxed on 9 k-points, and the energy is on 25 k-points, with Gaussian smearing of 0.07 eV and, where its faces differ, a dipole correction. A relaxation had that only if the slab has a gap and its two vacuum levels differ by over 1 eV. The closed cell has the same points in the plane, and its cut was opened by lengthening its third vector. All values are from plane waves to 600 eV and the PAW datasets Li_sv_GW, Nb_sv_GW and O_GW_new. Stresses were corrected for the basis's Pulay stress. Moments, parallel on each face, were tried on the atoms that lose bonds, in the rigid cut and in any low slab with a gap under 0.6 eV. A magnetic state is given if it's over 4 meV lower, so where moments are just setting in, a traction can be too high by a few per cent of the peak. PBEsol and r²SCAN+rVV10 repeated the key energies, and the traction at r²SCAN's peak, as single points on its structures, strained to their own lattices, but for r²SCAN+rVV10, which is on r²SCAN's. HSE06 repeated the relaxed work on the unstrained structures and 9 k-points, with r²SCAN's change to the finer mesh added. The other functionals had the starting moments of r²SCAN's magnetic states, and tried no others. Bader's charges are from critic2. Neighbours are listed out to 2.29 Å, or to 1.22 times the nearest one's distance if that is more, and gaps are those on the k-mesh. There is no spin–orbit coupling, zero-point motion or temperature.", "known_errors": "On the cases calculated so far, the main method missed its check against published measurements, most of them taken from abstracts or at second hand: Griffith's toughness was off by 31% (0.18 MPa√m) at the median of 37 measured planes of brittle crystals, and too low in 25, and the order was right in 92% of the pairs whose measurements differ by over 30%. The plane of lowest toughness was one that is seen to cleave most readily in 36 of 47 crystals. In a sample of planes, a finer k-mesh or a thicker slab moved the work by under 1%, but by 3% where a face reconstructs deeply. Single points in a second code, our DFT code, on the same structures gave most works within 2%, and all within about 4%. With dispersion a slab still attracts its images: twice the vacuum raised such functionals' works by up to 0.013 J/m², which is 3% of a layered crystal's. A harder search of the wider cells was then added wherever a wider form competes, except in metallic elements, but such a plane may have a still lower one. The traction is that of the cut of the lowest rigid work, and on the learned potential another cut's peak is over 10% lower in 4% of planes.", "doubts": ["Some of these results are doubtful; see the notes after them."], "rigid_work_of_separation_J_per_m2": {"r2SCAN": 6.58, "PBEsol": 6.2, "r2SCAN+rVV10": 6.97}, "relaxed_work_of_separation_J_per_m2": {"r2SCAN": 3.51, "PBEsol": 3.3, "r2SCAN+rVV10": 3.96, "HSE06": 3.14}, "relaxed_work_of_separation_in_a_wider_cell_J_per_m2": {"r2SCAN": 2.14, "PBEsol": 1.957, "r2SCAN+rVV10": 2.54, "HSE06": 1.767}, "agreement_on_the_lowest_work": "The methods span 0.773 J/m², or 37% of their mean size.", "peak_traction_GPa": {"r2SCAN": 42.9, "PBEsol": 41.2, "r2SCAN+rVV10": 44.1}, "agreement_on_the_traction": "The methods span 2.9 GPa, or 7% of their mean size.", "opening_at_the_peak_r2SCAN_ang": 0.6, "Griffith_toughness_r2SCAN_MPa_sqrt_m": [0.64, 0.64], "stiffness_along_the_normal_r2SCAN_GPa": 242, "cut": {"bonds_broken_in_the_cell": "1 Nb–O of 1.88 Å, 2 Li–O of 2.05 Å, 2 Nb–O of 2.13 Å, 1 Li–O of 2.24 Å", "outermost_atoms": "2 O on the upper face and 1 O on the lower", "shape": "it shares one atomic plane's atoms between the sides", "bonds_broken_per_nm2": 26.3, "rigid_work_per_broken_bond_r2SCAN_eV": 1.56}, "perfect_crystal_r2SCAN": {"space_group": "R3c (161)", "conventional_cell_to_which_the_indices_refer": {"a_ang": 5.136, "c_ang": 13.883, "gamma": 120.0}, "gap_eV": 4.0, "atoms": [{"element": "Li", "neighbours_ang": "3 O at 2.049, 3 O at 2.238", "bader_charge_e": 0.91}, {"element": "Nb", "neighbours_ang": "3 O at 1.879, 3 O at 2.135", "bader_charge_e": 2.85}, {"element": "O", "neighbours_ang": "1 Nb at 1.879, 1 Li at 2.049, 1 Nb at 2.135, 1 Li at 2.238", "bader_charge_e": -1.25}]}, "rigid_opening_r2SCAN": {"columns": ["opening_ang", "energy_J_per_m2", "traction_GPa", "gap_eV", "largest_moment_muB"], "rows": ["0 | 0.0 | -0.01 | 4.0 | –", "0.15 | 0.161 | 20.6 | 3.65 | –", "0.3 | 0.579 | 33.9 | 3.14 | –", "0.45 | 1.149 | 41.1 | 2.69 | –", "0.6 | 1.784 | 42.9 | 2.35 | –", "0.8 | 2.628 | 40.6 | 2.06 | –", "1.05 | 3.566 | 34.1 | 1.87 | –", "1.4 | 4.582 | 24.1 | 1.55 | –", "1.9 | 5.487 | 13.0 | 1.03 | –", "2.6 | 6.085 | 5.39 | 0.29 | –", "3.6 | 6.387 | 1.47 | 0.05 | –", "apart | 6.575 | – | 0.0 | 0.17"]}, "starts_on_the_coarser_mesh_r2SCAN": [{"start": "the rigid cut", "cut": {"bonds_broken_in_the_cell": "1 Nb–O of 1.88 Å, 1 Li–O of 2.05 Å, 2 Nb–O of 2.13 Å, 4 Li–O of 2.24 Å", "outermost_atoms": "1 Li on the upper face and 1 O on the lower", "shape": "the sides interlock by 0.73 Å"}, "work_J_per_m2": 3.56}, {"start": "the rigid cut", "work_J_per_m2": 3.61}, {"start": "the rigid cut", "cut": {"bonds_broken_in_the_cell": "3 Li–O of 2.05 Å, 3 Nb–O of 2.13 Å, 6 Li–O of 2.24 Å", "outermost_atoms": "1 Li on the upper face and 1 Nb on the lower", "shape": "the sides interlock by 1.60 Å"}, "work_J_per_m2": 5.33}, {"start": "the rigid cut", "cut": {"bonds_broken_in_the_cell": "3 Nb–O of 2.13 Å, 3 Li–O of 2.24 Å", "outermost_atoms": "1 Li on the upper face and 1 Nb on the lower", "gap_between_its_atomic_planes_ang": 0.71}, "work_J_per_m2": 5.66}, {"start": "the potential's lowest", "work_J_per_m2": 3.51, "ended": "as the one given"}, {"start": "the potential's lowest", "cut": {"bonds_broken_in_the_cell": "3 Li–O of 2.05 Å, 3 Nb–O of 2.13 Å, 6 Li–O of 2.24 Å", "outermost_atoms": "1 Li on the upper face and 1 Nb on the lower", "shape": "the sides interlock by 1.60 Å"}, "work_J_per_m2": 4.24}, {"start": "a trial of moments", "cut": {"bonds_broken_in_the_cell": "3 Li–O of 2.05 Å, 3 Nb–O of 2.13 Å, 6 Li–O of 2.24 Å", "outermost_atoms": "1 Li on the upper face and 1 Nb on the lower", "shape": "the sides interlock by 1.60 Å"}, "work_J_per_m2": 5.32}, {"start": "a trial of moments", "cut": {"bonds_broken_in_the_cell": "3 Li–O of 2.05 Å, 3 Nb–O of 2.13 Å, 6 Li–O of 2.24 Å", "outermost_atoms": "1 Li on the upper face and 1 Nb on the lower", "shape": "the sides interlock by 1.60 Å"}, "work_J_per_m2": 4.24}, {"start": "a shake of the best", "work_J_per_m2": 3.51}, {"start": "the potential's lowest", "cells": 2, "cut": "another, which is stepped", "work_J_per_m2": 2.21}, {"start": "the potential's lowest", "cells": 2, "cut": "another, which is stepped", "work_J_per_m2": 2.29}, {"start": "the potential's lowest", "cells": 2, "work_J_per_m2": 2.4}, {"start": "a shake of the best", "cells": 2, "cut": "another, which is stepped", "work_J_per_m2": 2.21}, {"start": "the potential's lowest", "cells": 2, "cut": "another, which is stepped", "work_J_per_m2": 2.14, "ended": "as the one given"}, {"start": "a shake of the best", "cells": 2, "cut": "another, which is stepped", "work_J_per_m2": 2.14}], "relaxed_slab_r2SCAN": {"ionisation_energy_of_the_highest_filled_level_which_may_be_a_surface_state_eV": {"upper_face": 5.3, "lower_face": 3.73}, "outermost_atoms_of_the_upper_face": [{"element": "Li", "depth_ang": 0.0, "moved_outwards_ang": 2.53, "moved_sideways_ang": 0.85, "neighbours_ang": "1 O at 1.734, 1 O at 1.764", "bader_charge_e": 0.91}, {"element": "O", "depth_ang": 0.58, "moved_outwards_ang": 0.36, "moved_sideways_ang": 1.26, "neighbours_ang": "1 Li at 1.764, 1 Nb at 1.788", "bader_charge_e": -1.17}, {"element": "O", "depth_ang": 0.85, "moved_outwards_ang": 0.09, "moved_sideways_ang": 0.81, "neighbours_ang": "1 Li at 1.734, 1 Nb at 1.772", "bader_charge_e": -1.14}, {"element": "Nb", "depth_ang": 1.86, "moved_outwards_ang": -0.04, "moved_sideways_ang": 0.39, "neighbours_ang": "1 O at 1.772, 1 O at 1.788, 1 O at 1.942, 1 O at 2.050, 1 O at 2.241", "bader_charge_e": 2.72}], "outermost_atoms_of_the_lower_face": [{"element": "O", "depth_ang": 0.0, "moved_outwards_ang": 0.0, "moved_sideways_ang": 1.57, "neighbours_ang": "1 Nb at 1.737", "bader_charge_e": -1.03}, {"element": "Li", "depth_ang": 0.93, "moved_outwards_ang": -0.21, "moved_sideways_ang": 0.01, "neighbours_ang": "3 O at 2.002", "bader_charge_e": 0.92}, {"element": "Nb", "depth_ang": 1.74, "moved_outwards_ang": -0.3, "moved_sideways_ang": 0.0, "neighbours_ang": "1 O at 1.737, 3 O at 1.896", "bader_charge_e": 2.62}, {"element": "O", "depth_ang": 2.23, "moved_outwards_ang": 0.08, "moved_sideways_ang": 0.18, "neighbours_ang": "1 Nb at 1.896, 2 Li at 2.004, 1 Nb at 2.170", "bader_charge_e": -1.32}, {"element": "O", "depth_ang": 2.24, "moved_outwards_ang": 0.08, "moved_sideways_ang": 0.18, "neighbours_ang": "1 Nb at 1.896, 2 Li at 1.999, 1 Nb at 2.172", "bader_charge_e": -1.32}], "structure": {"cell_ang": [[5.136, 0.0, 0.0], [2.568, 4.448, 0.0], [0.0, 0.0, 31.0]], "atoms_ang": ["Li -2.570 -1.487 9.356", "Nb -0.001 -0.002 10.045", "O -0.004 -2.965 6.257", "O -1.678 -0.159 10.849", "O 0.701 1.530 10.849", "Li 0.003 -0.013 7.189", "Nb 2.568 1.478 7.994", "O 1.519 -0.020 8.493", "O -0.746 1.317 8.491", "O -0.773 -1.313 8.496", "Li 0.000 0.000 13.919", "Nb 2.568 1.483 14.629", "O 0.975 -1.375 10.849", "O 0.918 1.284 15.505", "O 3.222 3.011 15.505", "Li 2.568 1.483 11.703", "Nb 5.136 2.965 12.367", "O 4.139 1.635 13.192", "O 1.651 2.767 13.192", "O 1.915 0.046 13.192", "Li 2.567 1.487 18.692", "Nb 5.131 2.958 19.333", "O 3.565 0.153 15.505", "O 3.494 2.704 20.134", "O 5.785 4.491 20.211", "Li 5.136 2.965 16.233", "Nb 7.704 4.448 16.943", "O 6.707 3.118 17.819", "O 4.219 4.250 17.819", "O 4.483 1.529 17.819", "Li 4.672 3.672 25.708", "Nb 7.341 4.313 23.850", "O 6.120 1.591 20.079", "O 6.167 3.450 24.859", "O 8.520 4.728 25.129", "Li 7.747 4.319 20.825", "Nb 10.167 5.852 21.696", "O 9.000 4.677 22.389", "O 6.437 5.792 22.973", "O 6.997 3.047 22.274"]}}, "slab_in_the_wider_cell_r2SCAN": {"cell": "5.14 × 8.90 Å", "sort": "a stepped cut, which shares the atoms otherwise between the sides", "slab_gap_eV": 2.44, "ionisation_energy_of_the_highest_filled_level_which_may_be_a_surface_state_eV": {"upper_face": 5.26, "lower_face": 7.36}, "outermost_atoms_of_the_upper_face": [{"element": "Li", "depth_ang": 0.0, "neighbours_ang": "1 O at 1.867, 1 O at 1.936, 1 O at 2.008", "bader_charge_e": 0.91}, {"element": "O", "depth_ang": 0.69, "neighbours_ang": "1 Nb at 1.779, 1 Li at 1.936", "bader_charge_e": -1.14}, {"element": "O", "depth_ang": 0.85, "neighbours_ang": "1 Li at 1.867, 1 Nb at 1.917, 1 Nb at 2.065", "bader_charge_e": -1.27}, {"element": "O", "depth_ang": 0.97, "neighbours_ang": "1 Nb at 1.750, 1 Li at 2.219", "bader_charge_e": -1.05}, {"element": "O", "depth_ang": 1.0, "neighbours_ang": "1 Nb at 1.926, 1 Nb at 1.987, 1 Li at 2.008", "bader_charge_e": -1.22}], "outermost_atoms_of_the_lower_face": [{"element": "Li", "depth_ang": 0.0, "neighbours_ang": "2 O at 1.918", "bader_charge_e": 0.92}, {"element": "O", "depth_ang": 0.3, "neighbours_ang": "1 Nb at 1.785, 1 Li at 1.914", "bader_charge_e": -1.16}, {"element": "O", "depth_ang": 0.38, "neighbours_ang": "1 Nb at 1.786, 1 Li at 1.921", "bader_charge_e": -1.16}, {"element": "Nb", "depth_ang": 2.01, "neighbours_ang": "1 O at 1.785, 1 O at 1.859, 2 O at 1.886", "bader_charge_e": 2.69}, {"element": "Nb", "depth_ang": 2.07, "neighbours_ang": "1 O at 1.786, 2 O at 1.865, 1 O at 1.906", "bader_charge_e": 2.69}], "structure": {"cell_ang": [[2.568, -4.448, 0.0], [7.704, 4.448, 0.0], [0.0, 0.0, 31.7]], "atoms_ang": ["Nb 0.016 0.010 9.880", "Nb 5.123 -0.004 10.078", "O -0.377 -3.493 6.192", "O -1.607 -0.222 10.887", "O 0.639 1.503 10.878", "O 6.109 -1.333 11.006", "O 3.477 -0.151 10.989", "O 2.951 2.090 6.265", "Li 2.546 1.494 11.678", "Li 6.399 -0.692 5.889", "Nb 2.647 1.605 7.957", "Nb 7.622 1.369 7.903", "O 1.599 0.102 8.484", "O -0.868 1.315 8.528", "O -0.766 -1.444 8.537", "O 6.720 -0.023 8.742", "O 4.330 1.377 8.726", "O 4.361 -1.378 8.734", "Li -2.495 -1.496 9.444", "Li 2.492 -1.477 9.266", "Nb 2.568 1.483 14.629", "Nb 7.704 1.483 14.629", "O 1.017 -1.319 10.842", "O 0.918 1.284 15.505", "O 3.222 3.011 15.505", "O 8.702 0.153 15.505", "O 6.054 1.284 15.505", "O 5.818 1.524 10.978", "Li 5.136 2.965 16.233", "Li 7.736 1.484 11.613", "Nb 5.157 2.975 12.329", "Nb 10.251 2.958 12.285", "O 4.154 1.655 13.260", "O 1.627 2.728 13.216", "O 1.920 0.023 13.240", "O 9.255 1.635 13.208", "O 6.797 2.783 13.252", "O 7.066 0.058 13.235", "Li 0.000 0.000 13.919", "Li 5.136 0.000 13.919", "Nb 5.131 2.923 19.205", "Nb 10.275 2.931 19.225", "O 3.565 0.153 15.505", "O 3.460 2.768 20.090", "O 5.786 4.481 20.125", "O 11.246 1.578 20.084", "O 8.645 2.783 20.148", "O 8.358 3.011 15.505", "Li 7.673 4.405 20.746", "Li 10.273 2.965 16.233", "Nb 7.704 4.448 16.943", "Nb 12.841 4.448 16.943", "O 6.707 3.118 17.819", "O 4.219 4.250 17.819", "O 4.483 1.529 17.819", "O 11.844 3.118 17.819", "O 9.355 4.250 17.819", "O 9.619 1.529 17.819", "Li 2.550 1.487 18.442", "Li 7.701 1.478 18.458", "Nb 7.585 4.310 23.880", "Nb 10.703 3.276 23.810", "O 6.141 1.650 20.128", "O 6.180 4.287 24.971", "O 8.280 6.001 24.658", "O 11.880 4.223 24.693", "O 8.894 3.258 24.805", "O 10.979 4.481 20.163", "Li 10.956 7.839 23.458", "Li 12.923 4.429 20.868", "Nb 10.336 5.876 21.470", "Nb 15.476 5.824 21.528", "O 9.546 4.473 22.593", "O 6.854 5.620 22.422", "O 7.112 2.926 22.542", "O 14.325 4.744 22.442", "O 11.757 6.165 22.529", "O 11.938 2.888 22.351", "Li 5.696 1.752 23.323", "Li 9.108 1.612 25.660"]}}, "notes_on_the_results": {"doubts": ["From either of two starts, a single point for PBEsol's value kept under half the moments of the state that it repeats, so it may be another magnetic state's.", "From either of two starts, a single point for r²SCAN+rVV10's value kept under half the moments of the state that it repeats, so it may be another magnetic state's.", "The narrow slab's relaxation reaches its held middle, whose bonds changed by up to 3.1% and whose forces reach 3.2 eV/Å. So a thicker slab may give a lower work.", "The narrow slab relaxed without the dipole correction, though its faces' levels differ by 1.6 eV. With it its ions would move a little, and those levels with them.", "The cut's two faces differ, and charge or a field can pass between them through so thin a slab. The work may then depend on its thickness. The rigid cut has no gap, as is usual for a polar cut, whose work may be much lower with a stepped cut in a larger cell than was searched.", "The wider slab's relaxation reaches its held middle, whose bonds changed by up to 3.0% and whose forces reach 2.0 eV/Å. So a thicker slab may give a lower work."]}, "run_times": ["r²SCAN relaxation of the crystal, in VASP (10 atoms): 653 s on 32 vCPUs (AMD EPYC).", "a search of cuts and their faces on the learned potential PET-MAD, 2 runs (40 atoms): 924 to 1,228 s each on 16 vCPUs (AMD EPYC).", "r²SCAN relaxation of a slab, in VASP, 20 runs (40 to 80 atoms): 797 to 10,988 s each on 32 vCPUs (AMD EPYC, Intel Xeon).", "r²SCAN trial of moments, in VASP, 4 runs (40 atoms): 1,042 to 4,872 s each on 32 vCPUs (AMD EPYC, Intel Xeon).", "r²SCAN relaxation of a slab, from a shake, in VASP, 3 runs (40 to 80 atoms): 2,790 to 6,173 s each on 32 vCPUs (AMD EPYC).", "r²SCAN single point of a slab, in VASP, 12 runs (40 to 80 atoms): 1,019 to 10,861 s each on 32 vCPUs (AMD EPYC).", "r²SCAN single point of the closed cell, in VASP, 2 runs (40 atoms): 104 to 184 s each on 32 vCPUs (AMD EPYC).", "r²SCAN single point of a partly opened cut, in VASP, 10 runs (40 atoms): 453 to 5,812 s each on 32 vCPUs (AMD EPYC).", "PBEsol relaxation of the crystal, in VASP (10 atoms): 86 s on 32 vCPUs (AMD EPYC).", "PBEsol single point of the closed cell, in VASP (40 atoms): 87 s on 32 vCPUs (AMD EPYC).", "PBEsol single point of a slab, in VASP, 4 runs (40 to 80 atoms): 1,456 to 10,346 s each on 32 vCPUs (AMD EPYC, Intel Xeon).", "a single point, in VASP, with no result: 5,841 s on 32 vCPUs (AMD EPYC).", "PBEsol single point of a partly opened cut, in VASP (40 atoms): 267 s on 32 vCPUs (AMD EPYC).", "r²SCAN+rVV10 single point of the closed cell, in VASP (40 atoms): 159 s on 32 vCPUs (AMD EPYC).", "r²SCAN+rVV10 single point of a slab, in VASP, 5 runs (40 to 80 atoms): 2,074 to 16,101 s each on 32 vCPUs (AMD EPYC, Intel Xeon).", "r²SCAN+rVV10 single point of a partly opened cut, in VASP (40 atoms): 686 s on 32 vCPUs (AMD EPYC).", "HSE06 single point of the closed cell, in VASP (40 atoms): 5,514 s on 32 vCPUs (AMD EPYC).", "HSE06 single point of a slab, in VASP, 3 runs (40 to 80 atoms): 4,636 to 26,589 s each on 32 vCPUs (AMD EPYC).", "a search of faces in a wider cell on the learned potential PET-MAD, 7 runs (80 atoms): 3,697 to 9,283 s each on 16 vCPUs (AMD EPYC).", "r²SCAN phonons and stiffness of the unstrained crystal, in VASP (20 atoms): 1,820 s on 32 vCPUs (AMD EPYC)."]}